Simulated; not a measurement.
{"reaction": "H2O + cyclo[NHSiH2NHSiH2] → NH2SiH2NHSiH2OH", "site": "cyclo[NHSiH2NHSiH2] stands for a silazane ring of two Si. The surface is silicon nitride.", "what": "Exchange, which opens the ring. It breaks H–O and Si–N, and makes H–N and Si–O.", "about": "In area-selective deposition, unwanted growth often starts at a few sites or flaws of the surface that should stay bare. This is one first reaction at such a site, of a precursor, a fragment of one, an inhibitor, a co-reactant or a by-product. The second reactant is a small molecule that stands for one site of a surface, and its other groups only cap the bonds that would go on into the solid. It's free in the gas, so it lacks the solid's stiffness, crowding and neighbouring sites, and a cap that bends round and binds can set a value or a trend. Each molecule is taken as a monomer, though some dimerise, as many of Al's do. The entropies and rates are those of two free molecules, so they don't give a chance of sticking to a surface. The reaction was listed by rule, so the same pair may react faster in another way, and its molecules may never have been made. A complex may be held by a cap, and needn't be the lowest. Formulas show which atoms were joined at the start, and no multiple bonds.", "method": {"program": "PySCF 2.15.1, in Gaussian basis sets with density fitting. Elements beyond Kr have scalar-relativistic core potentials, and lighter ones no relativity.", "search": "The learned potential OrbMol-v2 searched each molecule's shapes, conformers and spins. It sought the path from random guesses with the bonds half made, and by drawing the free molecules together, and followed each saddle down on both sides. Isomers of one complex are taken to interconvert freely.", "structures": "The lowest few forms of each molecule and the lowest path's saddles were relaxed in ωB97X-D3(BJ), in def2-TZVP with def2-SVP on C and H. So were that path's intermediates, and the reactants' complex and the deepest one where the potential binds them by over 34 kJ/mol, in one whole spin. That functional also gave the harmonic vibrations (by finite differences), the dipoles, the Mayer bond orders and the Hirshfeld charges, whose free atoms are spherical, spin-restricted Hartree–Fock ones.", "energies": "Single points on those structures in def2-TZVPD, with no counterpoise correction. ωB97M-V is the main method, and each molecule has the spin that is lowest in it. Open shells are unrestricted, and so is a singlet saddle, pair's complex or molecule with a partly filled d shell, where ωB97X-D3(BJ) finds that lower. Those states were tested for stability only in that functional, from which the others start. The d⁰ molecules of Cr, Ru and Os were tested too, unless a doubt says otherwise, but are taken as open shells only where all four functionals prefer that by 8 kJ/mol or more, since exact exchange favours it. Other singlet molecules are restricted and untested. r²SCAN has no exact exchange, and usually puts barriers too low. Spin–orbit coupling is left out, but for the levels of free O, OH and halogen atoms, which are from separate first-order PBE0 runs in our DFT code.", "CCSD(T)": "On restricted Hartree–Fock orbitals with a frozen core, in def2-TZVPP, plus MP2's change on going to def2-QZVPP. It isn't extrapolated to a complete basis. Transition metals' outer s and p shells, and the d shells of Ga to Br and In to I, are correlated in these valence bases with no counterpoise correction, which overbinds their saddles and complexes (by up to 26 kJ/mol, or 39%, in a few tests in MP2).", "thermal_terms": "Ideal gases at 1 bar, of rigid rotors with unscaled harmonic vibrations, each in one conformer. The entropy of modes under about 100 cm⁻¹ is damped by Grimme's formula. All the methods share these terms.", "rates": "Transition-state theory from the free reactants over each saddle, with Eckart's tunnelling. That is in series with their meeting, as hard spheres 5 Å across, and with the products' parting, by detailed balance with such a meeting (or for a single product, with its falling apart at kT/h). They're forward rates, in the limit of high pressure, with any complex in a steady state. An error of 10 kJ/mol changes one eightfold at 300 °C. The shared entropies' error can be tenfold too, and isn't in the spread."}, "known_errors": ["Against measurements on small molecules, ωB97M-V missed three of our five marks. Its reaction enthalpies are off by 7 kJ/mol on average (8%) in 27 cases with no transition metal, which passed, and by 20 (24%) in 14 with one, which missed. Its 16 rates of abstraction are off threefold on average, which passed. Its 12 other rates are off twentyfold, and their changes between like cases by 106%, which missed. The worst are its only two of transition metals: Ti(NMe2)4 with NH3 is ten million times too slow, for no known reason, and Fe(CO)4 with H2, which changes spin, 20,000 times too fast. Its 20 activation energies are off by 7 kJ/mol (42%), which missed. In that order CCSD(T), which lacks that Ti case, is off by 6%, 16%, elevenfold, eightfold and 21%. Four more cases have no calculated rate. Nearly all the rates are of silanes and germanes, and none is of Mo, W, Ru, Rh or Ir, nor of an exchange between centres, a silylation, an addition to an oxo or a transfer of O.", "In 47 random cases with a rate, most of them small, a separate search from other random starts gave one over ten times higher in 1 (2%), by 300,000 times, and over ten times lower in 2.", "DFT refines only the potential's lowest saddle for a stage, unless that fails. ", "No site's model was checked against a measurement on a surface. So a small difference between two sites may be chance."], "molecules": {"H2O": {"spin": "singlet", "reacting_bonds": ["H–O 0.96 Å, order 1.00"], "dipole_D": 2.05, "symmetry_number": 2}, "cyclo[NHSiH2NHSiH2]": {"spin": "singlet", "reacting_bonds": ["Si–N 1.73 Å, order 1.05"], "charges_e": ["Si +0.42"], "dipole_D": 0.0, "symmetry_number": 4}, "NH2SiH2NHSiH2OH": {"spin": "singlet", "reacting_bonds": ["H–N 1.01 Å, order 0.95", "Si–O 1.64 Å, order 1.21"], "charges_e": ["Si +0.44"], "dipole_D": 3.02, "symmetry_number": 1}}, "the_parted_bond_in_the_product": "H–O 3.53 Å, order 0.00", "reaction_enthalpy_at_298_K_kJ_mol": {"ωB97M-V": -133.6, "PW6B95-D3(BJ)": -125.3, "PBE0-D3(BJ)": -131.8, "r²SCAN-D4": -139.0, "CCSD(T)": -133.7, "range": "13.7 kJ/mol, 10% of their mean size", "signs": "agree"}, "of_which_zero_point_kJ_mol": 13.0, "reaction_entropy_at_298_K_J_mol_K": -125.9, "ωB97M-V_reaction_free_energy_at_1_bar_kJ_mol": {"100 °C": -86.3, "200 °C": -73.2, "300 °C": -60.2, "400 °C": -47.2}, "paths": [{"whole_spin": "singlet", "tries": 192, "path": "The lowest found. A lower one may exist.", "stages": [{"saddle_between": "the reactants' complex and the product, by descents in DFT", "imaginary_mode_cm-1": "489i", "enthalpy_over_the_free_reactants_at_298_K_kJ_mol": {"ωB97M-V": 51.1, "PW6B95-D3(BJ)": 52.3, "PBE0-D3(BJ)": 44.0, "r²SCAN-D4": 39.7, "CCSD(T)": 55.6, "range": "15.9 kJ/mol, 33% of their mean size", "signs": "agree"}, "of_which_zero_point_kJ_mol": 7.2, "entropy_at_298_K_J_mol_K": -151.4, "parting": ["H–O 1.06 Å, order 0.72", "Si–N 1.95 Å, order 0.73"], "forming": ["H–N 1.54 Å, order 0.24", "Si–O 1.93 Å, order 0.61"], "charge_on_the_first_reactants_atoms_e": 0.17, "structure_Å": "O 0.00 0.00 0.00; H -0.19 0.86 -0.41; H 0.07 -0.83 -0.67; N 1.19 -1.88 -0.76; H 0.95 -2.76 -0.32; Si 1.86 -0.41 0.33; H 1.96 -1.18 1.60; H 2.01 1.01 0.82; N 3.08 -0.40 -0.91; H 3.75 0.33 -1.09; Si 2.56 -1.77 -1.81; H 3.43 -2.98 -1.77; H 2.28 -1.48 -3.24"}]}], "rates": {"°C": [100, 200, 300, 400], "log10_rate_constant_cm3_per_molecule_and_s": {"ωB97M-V": [-21.4, -19.8, -18.6, -17.8], "PW6B95-D3(BJ)": [-21.6, -19.9, -18.8, -17.9], "PBE0-D3(BJ)": [-20.4, -19.0, -18.0, -17.3], "r²SCAN-D4": [-19.8, -18.5, -17.6, -16.9], "CCSD(T)": [-22.0, -20.2, -19.1, -18.2], "range": [2.2, 1.7, 1.5, 1.3]}, "ωB97M-V_log10_chance_per_collision": [-12.2, -10.6, -9.5, -8.7], "ωB97M-V_limited_at_300_°C_by": "a saddle", "ωB97M-V_tunnelling_factor_at_the_highest_saddle": [1.2, 1.1, 1.1, 1.0]}, "doubts": ["Some of these results are doubtful; see the notes after them."], "notes_on_the_results": {"doubts": ["cyclo[NHSiH2NHSiH2] has an imaginary mode, of 164i cm⁻¹, which is counted as real. A lower structure may lie near."]}, "run_times": ["search over shapes, conformers and spins, with the learned potential OrbMol-v2, 3 runs (3 to 13 atoms): 13 to 72 s each on 4 vCPUs (AMD EPYC, Intel Xeon).", "ωB97X-D3(BJ) relaxations and vibrations, and single points in four functionals, in PySCF (3 atoms): 18 s on 4 vCPUs (AMD EPYC).", "ωB97X-D3(BJ) relaxations and vibrations, and single points in four functionals, in PySCF, 2 runs (10 to 13 atoms): 187 to 379 s each on 8 vCPUs (AMD EPYC).", "search for a reaction's path, with the learned potential OrbMol-v2, 2 runs (13 atoms): 248 to 474 s each on 16 vCPUs (AMD EPYC).", "ωB97X-D3(BJ) saddle search and vibrations, and single points in four functionals, in PySCF (13 atoms): 967 s on 8 vCPUs (AMD EPYC).", "CCSD(T) in a triple-zeta basis, and MP2 in that and a quadruple-zeta one, in PySCF, 3 runs (10 to 13 atoms): 264 to 793 s each on 8 vCPUs (AMD EPYC, Intel Xeon).", "CCSD(T) in a triple-zeta basis, and MP2 in that and a quadruple-zeta one, in PySCF (3 atoms): 5 s on 4 vCPUs (AMD EPYC)."]}